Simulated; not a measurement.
{"reaction": "InCl3 + SiH4 → In(SiH3)Cl2 + HCl", "what": "Silylation in the gas: the SiH3 of SiH4 takes the place of Cl on In, and that leaves with its H.", "about": "One reaction of two uncharged molecules in the gas. The first is a precursor for atomic layer or chemical vapour deposition, a fragment of one or the product of its earlier exchanges, and the other a co-reactant, etchant, by-product or radical that it may meet. Such reactions run where doses overlap, and are only analogues of those on a surface. The reaction was listed by rule, so the same pair may react faster in another way, and its molecules may never have been made. Each is taken as a monomer, though some, such as BH3 and many of Al's, dimerise. Formulas show which atoms are joined, and no multiple bonds.", "method": {"program": "PySCF 2.15.1, in Gaussian basis sets with density fitting. Elements beyond Kr have scalar-relativistic core potentials, and lighter ones no relativity.", "search": "The learned potential OrbMol-v2 searched each molecule's shapes, conformers and spins. It sought the path from random guesses with the bonds half made, and by drawing the free molecules together, and followed each saddle down on both sides. Isomers of one complex are taken to interconvert freely.", "structures": "The lowest few forms of each molecule and the lowest path's saddles were relaxed in ωB97X-D3(BJ), in def2-TZVP with def2-SVP on C and H. So were that path's intermediates, and the reactants' complex and the deepest one where the potential binds them by over 34 kJ/mol, in one whole spin. That functional also gave the harmonic vibrations (by finite differences), the dipoles, the Mayer bond orders and the Hirshfeld charges, whose free atoms are spherical, spin-restricted Hartree–Fock ones.", "energies": "Single points on those structures in def2-TZVPD, with no counterpoise correction. ωB97M-V is the main method, and each molecule has the spin that is lowest in it. Open shells are unrestricted, and so is a singlet saddle, pair's complex or molecule with a partly filled d shell, where ωB97X-D3(BJ) finds that lower. Those states were tested for stability only in that functional, from which the others start. The d⁰ molecules of Cr, Ru and Os were tested too, unless a doubt says otherwise, but are taken as open shells only where all four functionals prefer that by 8 kJ/mol or more, since exact exchange favours it. Other singlet molecules are restricted and untested. r²SCAN has no exact exchange, and usually puts barriers too low. Spin–orbit coupling is left out, but for the levels of free O, OH and halogen atoms, which are from separate first-order PBE0 runs in our DFT code.", "CCSD(T)": "On restricted Hartree–Fock orbitals with a frozen core, in def2-TZVPP, plus MP2's change on going to def2-QZVPP. It isn't extrapolated to a complete basis. Transition metals' outer s and p shells, and the d shells of Ga to Br and In to I, are correlated in these valence bases with no counterpoise correction, which overbinds their saddles and complexes (by up to 26 kJ/mol, or 39%, in a few tests in MP2).", "thermal_terms": "Ideal gases at 1 bar, of rigid rotors with unscaled harmonic vibrations, each in one conformer. The entropy of modes under about 100 cm⁻¹ is damped by Grimme's formula. All the methods share these terms.", "rates": "Transition-state theory from the free reactants over each saddle, with Eckart's tunnelling. That is in series with their meeting, as hard spheres 5 Å across, and with the products' parting, by detailed balance with such a meeting (or for a single product, with its falling apart at kT/h). They're forward rates, in the limit of high pressure, with any complex in a steady state. An error of 10 kJ/mol changes one eightfold at 300 °C. The shared entropies' error can be tenfold too, and isn't in the spread."}, "known_errors": ["Against measurements on small molecules, ωB97M-V missed three of our five marks. Its reaction enthalpies are off by 7 kJ/mol on average (8%) in 27 cases with no transition metal, which passed, and by 20 (24%) in 14 with one, which missed. Its 16 rates of abstraction are off threefold on average, which passed. Its 12 other rates are off twentyfold, and their changes between like cases by 106%, which missed. The worst are its only two of transition metals: Ti(NMe2)4 with NH3 is ten million times too slow, for no known reason, and Fe(CO)4 with H2, which changes spin, 20,000 times too fast. Its 20 activation energies are off by 7 kJ/mol (42%), which missed. In that order CCSD(T), which lacks that Ti case, is off by 6%, 16%, elevenfold, eightfold and 21%. Four more cases have no calculated rate. Nearly all the rates are of silanes and germanes, and none is of Mo, W, Ru, Rh or Ir, nor of an exchange between centres, a silylation, an addition to an oxo or a transfer of O.", "In 47 random cases with a rate, most of them small, a separate search from other random starts gave one over ten times higher in 1 (2%), by 300,000 times, and over ten times lower in 2.", "DFT refines only the potential's lowest saddle for a stage, unless that fails. "], "molecules": {"InCl3": {"spin": "singlet", "reacting_bonds": ["In–Cl 2.28 Å, order 1.06"], "charges_e": ["In +0.67"], "dipole_D": 0.01, "symmetry_number": 6}, "SiH4": {"spin": "singlet", "reacting_bonds": ["H–Si 1.48 Å, order 0.96"], "dipole_D": 0.0, "symmetry_number": 12}, "In(SiH3)Cl2": {"spin": "singlet", "reacting_bonds": ["In–Si 2.52 Å, order 0.94"], "charges_e": ["In +0.52"], "dipole_D": 3.86, "symmetry_number": 2}, "HCl": {"spin": "singlet", "reacting_bonds": ["H–Cl 1.28 Å, order 0.99"], "dipole_D": 1.26, "symmetry_number": 1}}, "reaction_enthalpy_at_298_K_kJ_mol": {"ωB97M-V": 54.0, "PW6B95-D3(BJ)": 51.3, "PBE0-D3(BJ)": 45.0, "r²SCAN-D4": 51.8, "CCSD(T)": 55.5, "range": "10.5 kJ/mol, 20% of their mean size", "signs": "agree"}, "of_which_zero_point_kJ_mol": -2.6, "reaction_entropy_at_298_K_J_mol_K": 20.6, "ωB97M-V_reaction_free_energy_at_1_bar_kJ_mol": {"100 °C": 46.7, "200 °C": 45.0, "300 °C": 43.1, "400 °C": 41.3}, "paths": [{"whole_spin": "singlet", "tries": 192, "path": "The lowest found. A lower one may exist.", "stages": [{"saddle_between": "the reactants' complex and the products' complex, by descents in DFT", "imaginary_mode_cm-1": "1218i", "enthalpy_over_the_free_reactants_at_298_K_kJ_mol": {"ωB97M-V": 142.7, "PW6B95-D3(BJ)": 131.0, "PBE0-D3(BJ)": 114.2, "r²SCAN-D4": 111.1, "CCSD(T)": 138.8, "range": "31.6 kJ/mol, 25% of their mean size", "signs": "agree"}, "of_which_zero_point_kJ_mol": -5.5, "entropy_at_298_K_J_mol_K": -122.4, "parting": ["In–Cl 2.55 Å, order 0.54", "H–Si 1.91 Å, order 0.31"], "forming": ["In–Si 2.70 Å, order 0.58", "H–Cl 1.59 Å, order 0.45"], "other_bonds_between_the_two": ["In–H 2.01 Å, order 0.15"], "charge_on_the_first_reactants_atoms_e": -0.1, "structure_Å": "In 0.00 0.00 0.00; Cl -0.07 0.35 -2.27; Cl 2.16 -1.20 0.63; Cl -1.76 -0.89 1.18; Si 1.14 2.08 1.30; H -0.11 2.81 0.96; H 2.29 2.76 0.66; H 1.74 0.29 0.96; H 1.28 2.00 2.77"}], "lowest_complexes_found": [{"what": "the products' complex", "enthalpy_over_the_free_reactants_at_298_K_kJ_mol": {"ωB97M-V": 25.5, "PW6B95-D3(BJ)": 25.7, "PBE0-D3(BJ)": 16.2, "r²SCAN-D4": 21.1, "range": "9.5 kJ/mol, 43% of their mean size", "signs": "agree"}, "entropy_at_298_K_J_mol_K": -97.2, "parting": ["In–Cl 2.84 Å, order 0.28", "H–Si 4.56 Å, order 0.00"], "forming": ["In–Si 2.52 Å, order 0.95", "H–Cl 1.29 Å, order 0.92"], "charge_on_the_first_reactants_atoms_e": -0.15}]}], "rates": {"°C": [100, 200, 300, 400], "log10_rate_constant_cm3_per_molecule_and_s": {"ωB97M-V": [-32.4, -28.2, -25.4, -23.4], "PW6B95-D3(BJ)": [-30.7, -26.9, -24.4, -22.5], "PBE0-D3(BJ)": [-28.4, -25.1, -22.8, -21.2], "r²SCAN-D4": [-28.0, -24.7, -22.5, -21.0], "CCSD(T)": [-31.8, -27.8, -25.1, -23.1], "range": [4.4, 3.5, 2.9, 2.4]}, "ωB97M-V_log10_chance_per_collision": [-23.0, -18.9, -16.1, -14.2], "ωB97M-V_limited_at_300_°C_by": "a saddle", "ωB97M-V_tunnelling_factor_at_the_highest_saddle": [3.0, 1.9, 1.5, 1.4]}, "run_times": ["search over shapes, conformers and spins, with the learned potential OrbMol-v2, 4 runs (2 to 7 atoms): 10 to 15 s each on 4 vCPUs (AMD EPYC, Intel Xeon).", "ωB97X-D3(BJ) relaxations and vibrations, and single points in four functionals, in PySCF, 2 runs (4 to 7 atoms): 74 to 189 s each on 8 vCPUs (AMD EPYC).", "ωB97X-D3(BJ) relaxations and vibrations, and single points in four functionals, in PySCF, 2 runs (2 to 5 atoms): 8 to 24 s each on 4 vCPUs (AMD EPYC).", "search for a reaction's path, with the learned potential OrbMol-v2, 2 runs (9 atoms): 157 to 350 s each on 16 vCPUs (AMD EPYC).", "ωB97X-D3(BJ) saddle search and vibrations, and single points in four functionals, in PySCF (9 atoms): 1,123 s on 8 vCPUs (AMD EPYC).", "ωB97X-D3(BJ) relaxation of a complex, its vibrations, and single points in four functionals, in PySCF (9 atoms): 463 s on 8 vCPUs (AMD EPYC).", "CCSD(T) in a triple-zeta basis, and MP2 in that and a quadruple-zeta one, in PySCF (9 atoms): 466 s on 16 vCPUs (AMD EPYC).", "CCSD(T) in a triple-zeta basis, and MP2 in that and a quadruple-zeta one, in PySCF, 2 runs (4 to 7 atoms): 120 to 155 s each on 8 vCPUs (AMD EPYC, Intel Xeon).", "CCSD(T) in a triple-zeta basis, and MP2 in that and a quadruple-zeta one, in PySCF, 2 runs (2 to 5 atoms): 4 to 38 s each on 4 vCPUs (AMD EPYC)."]}